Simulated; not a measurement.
{"formula": "Y(HF)(BF4)2F", "space_group": "P2_1/m", "property": "orbital make-up of the electronic states", "method": {"name": "r²SCAN, with Löwdin's projections of the states", "program": "our DFT code", "known_error": "In our tests on 61 crystals, our DFT code and VASP agreed within 0.05 eV on a centre and 1 point on a share nine times in ten, but another choice of orbitals often changes a share by 10 to 60% of itself, and typically moves a centre by 0.1 eV, or by 0.3 for an early metal's d and 0.7 for a metal's p."}, "notes": ["Our DFT code projects the states on free atoms' orbitals, made orthogonal by Löwdin's method, and our own script averages over energy, so counts and shares are approximate.", "A shell's centre is the mean energy of the middle 80% of its filled states, over all its element's atoms, and its marks are the means around their 10% and 90% points. Its count includes its share of the bonds, so a formally empty shell has one too.", "What a shell has below the lowest energy that is counted, as in the 2s bands of N, O and F, is left out, so its count can be short.", "Energies are from the valence-band top, and states are counted down to −12 eV. A shell may have gaps between its marks, so its centre is a mean and needn't be a level. Weight in a distant band can pull a mark far out, and the centre too.", "The shares of the highest filled and the lowest empty state are means over any states that are degenerate with them. Those within 0.3 eV can differ, since a flatter band nearby can outweigh that state.", "The rest of the states lies in shells that aren't named, such as most elements' outer s, or in no orbital, as between the atoms. Most metals' empty p shells aren't projected on, so their neighbours' counts and shares take in part of that weight.", "The d shell of Y is wide enough to take in part of the neighbours' states, so its weight in the filled states can be too high.", "The remaining notes are on the crystal's structure and ground state.", "The gap of a halide in r²SCAN is typically 25 to 35% too narrow, by our tests."], "structure": {"cell": {"a": 6.956, "b": 5.666, "c": 8.599, "beta": 113.27}, "sites": [["Y", "2e", 0.2281, 0.25, 0.154], ["B", "2e", 0.4226, 0.25, 0.8104], ["B", "2e", 0.7405, 0.25, 0.5506], ["H", "2e", 0.9393, 0.25, 0.3522], ["F", "2a", 0, 0, 0], ["F", "2e", 0.2743, 0.25, 0.8841], ["F", "2e", 0.3317, 0.25, 0.639], ["F", "2e", 0.5662, 0.25, 0.3974], ["F", "2e", 0.922, 0.25, 0.5197], ["F", "2e", 0.9398, 0.25, 0.2404], ["F", "4f", 0.2613, 0.5491, 0.3541], ["F", "4f", 0.4466, 0.5481, 0.13]], "relaxed_in": "r²SCAN", "starting_structure": "a guess, made by putting other elements into another crystal's structure, and relaxing or resizing it with learned potentials"}, "values": {"filled_shells": {"Y 4d": {"electrons_per_atom": 0.9, "centre_eV": -2.93, "lower_mark_eV": -5.7, "upper_mark_eV": -1.0}, "B 2p": {"electrons_per_atom": 0.8, "centre_eV": -4.65, "lower_mark_eV": -5.4, "upper_mark_eV": -3.1}, "H 1s": {"electrons_per_atom": 0.3, "centre_eV": -5.79, "lower_mark_eV": -6.8, "upper_mark_eV": -4.3}, "F 2p": {"electrons_per_atom": 5.5, "centre_eV": -2.14, "lower_mark_eV": -5.4, "upper_mark_eV": -0.4}}, "shares_within_0.3_eV_of_the_valence_band_top_percent": {"F 2p": 99}, "shares_within_0.3_eV_of_the_conduction_band_bottom_percent": {"Y 4d": 89, "F 2p": 4, "B 2p": 1, "the rest": 6}, "shares_of_the_highest_filled_state_percent": {"F 2p": 100}, "shares_of_the_lowest_empty_state_percent": {"Y 4d": 89, "F 2p": 2, "B 2p": 2, "the rest": 6}}, "ground_state": {"method": "r²SCAN", "program": "our DFT code", "energy_above_hull_meV_per_atom": 0, "magnetic_order": "none"}, "run_times": {"this_property": ["Our DFT code, r²SCAN single point with density of states (28 atoms, 80 k-points, 630-point k-mesh for the density of states): 63 s on 16 vCPUs (Intel Xeon)."]}}